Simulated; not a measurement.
{"title": "Ordered monolayers of R–COOH (R = biphenyl-4-yl) on bare Ag(111)", "method": "Plane-wave PAW DFT in VASP 6.6.1, at 0 K with no vibrations. rev-vdW-DF2 relaxed the structures, and r²SCAN+rVV10, optB88-vdW and BEEF-vdW are single points on those. The three vdW-DFs use VASP's recommended PAW datasets at 500 eV, and r²SCAN+rVV10 harder ones at 600 eV. The single points have real-space projectors, a dipole correction and on a metal a finer mesh of k-points than the relaxations. Smearing is Gaussian, of 0.15 eV on a metal and otherwise 0.03, and energies are extrapolated to none. At each density, rigid molecules with extended chains were packed from random starts, the learned potential PET-MAD-S with D3 relaxed and varied the best of those, and DFT relaxed the lowest few. The free molecule is the lowest of up to four conformers, with its chain extended.", "known_errors": "This kind of calculation missed our marks against measured monolayers, each of which was compared at its measured density, or else at the one with the lowest energy per molecule. For 33 layers the change of work function was off by 0.5 to 0.6 eV (69 to 87%, by the functional), mostly too negative, which is about as poor as guessing one value. Only 8 of those were measured from a clean face, and there rev-vdW-DF2 was off by 0.4 eV (56%). The tilts of 22 were off by 23° (109%), mostly too large. The thicknesses of 13 were off by 18%, and the densities of 18 by 19%, both mostly too small. The energies are unchecked. A second, harder search of 55 random layers found a packing over 0.1 eV lower for 3 of them, by up to 0.3 eV (16%). It moved their changes of work function, which depend strongly on the packing, by about 0.14 eV (12%) on average, and by up to 1.6 eV. Finer k-points moved 16 layers' energies by at most 0.02 eV (0.3% on average). The layer is a perfect crystal with at most three molecules in its cell, on a flat face. So small a cell can space the heads unevenly, which overstates a layer's crowding. A real layer has disordered chains, domains and pinholes, and may rebuild the face, as thiolates do on Cu, Ag and Au by binding adatoms. The search started from the stated form of the head, with acidic protons free to move, so another form may be lower. No barrier to forming the layer, or to its falling apart, was calculated. The energies leave out the entropy that a gas loses on binding, and any solvent, so they don't by themselves say which density forms. ", "face": {"name": "bare Ag(111)", "made": "The slab was cut from the bulk crystal, with 4 atomic layers. The lowest 2 are held at the bulk's places. It keeps the lattice constants of r²SCAN+rVV10, and was relaxed again in each layer's own cell."}, "molecule": {"formula": "C₁₃H₁₀O₂", "smiles": "OC(=O)c1ccc(cc1)c1ccccc1", "R": "biphenyl-4-yl"}, "equation": "R–COOH → RCOO* + ½ H₂", "notation": "* marks what is on the face, and a negative energy is downhill from the clean face and the gas. A tilt is from the face's normal, and the thickness runs from the clean face's highest atom to each molecule's highest, both other than H, and is averaged over the cell's molecules. The change of work function is that of the vacuum level over the face, against that under the slab.", "layers": [{"molecules_per_nm²": 4.63, "area_per_molecule_Å²": 21.6, "molecules_in_the_cell": 2, "k_points": "6×7", "energy_of_the_equation_per_molecule_eV": {"rev-vdW-DF2": -1.01, "r²SCAN+rVV10": -1.27, "optB88-vdW": -1.4, "BEEF-vdW": -0.65}, "energy_per_area_in_rev-vdW-DF2_eV_per_nm²": -4.7, "change_of_work_function_eV": {"rev-vdW-DF2": -0.87, "r²SCAN+rVV10": -0.81, "optB88-vdW": -0.81, "BEEF-vdW": -0.65}, "work_function_of_the_clean_slab_eV": {"rev-vdW-DF2": 4.76, "r²SCAN+rVV10": 4.52, "optB88-vdW": 4.78, "BEEF-vdW": 4.63}, "tilt_of_each_tail_degrees": [4, 8], "thickness_Å": 11.2, "each_molecule's_bonds_to_the_face_Å": ["O–Ag 2.22, O–Ag 2.40, O–Ag 2.45", "O–Ag 2.25, O–Ag 2.39, O–Ag 2.42"], "packings_relaxed_with_the_potential": 80, "DFT's_other_packings_above_it_eV_per_molecule": [0.08, 0.08]}, {"molecules_per_nm²": 3.97, "area_per_molecule_Å²": 25.2, "molecules_in_the_cell": 2, "k_points": "6×6", "energy_of_the_equation_per_molecule_eV": {"rev-vdW-DF2": -0.88, "r²SCAN+rVV10": -1.13, "optB88-vdW": -1.25, "BEEF-vdW": -0.57}, "energy_per_area_in_rev-vdW-DF2_eV_per_nm²": -3.5, "change_of_work_function_eV": {"rev-vdW-DF2": -0.72, "r²SCAN+rVV10": -0.67, "optB88-vdW": -0.72, "BEEF-vdW": -0.5}, "work_function_of_the_clean_slab_eV": {"rev-vdW-DF2": 4.78, "r²SCAN+rVV10": 4.53, "optB88-vdW": 4.8, "BEEF-vdW": 4.64}, "tilt_of_each_tail_degrees": [19, 23], "thickness_Å": 10.7, "each_molecule's_bonds_to_the_face_Å": ["O–Ag 2.22, O–Ag 2.27", "O–Ag 2.26, O–Ag 2.39, O–Ag 2.40"], "packings_relaxed_with_the_potential": 80, "DFT's_other_packings_above_it_eV_per_molecule": [0.03, 0.03]}, {"molecules_per_nm²": 3.47, "area_per_molecule_Å²": 28.8, "molecules_in_the_cell": 1, "k_points": "8×8", "energy_of_the_equation_per_molecule_eV": {"rev-vdW-DF2": -0.83, "r²SCAN+rVV10": -1.12, "optB88-vdW": -1.21, "BEEF-vdW": -0.47}, "energy_per_area_in_rev-vdW-DF2_eV_per_nm²": -2.9, "change_of_work_function_eV": {"rev-vdW-DF2": -0.36, "r²SCAN+rVV10": -0.33, "optB88-vdW": -0.34, "BEEF-vdW": -0.18}, "work_function_of_the_clean_slab_eV": {"rev-vdW-DF2": 4.76, "r²SCAN+rVV10": 4.51, "optB88-vdW": 4.77, "BEEF-vdW": 4.63}, "tilt_of_each_tail_degrees": [43], "thickness_Å": 8.9, "each_molecule's_bonds_to_the_face_Å": ["O–Ag 2.28, O–Ag 2.33, O–Ag 2.49"], "packings_relaxed_with_the_potential": 75, "DFT's_other_packings_above_it_eV_per_molecule": [0.0]}], "between_the_densities": {"molecules_per_nm²_with_the_lowest_energy_per_molecule": {"rev-vdW-DF2": 4.63, "r²SCAN+rVV10": 4.63, "optB88-vdW": 4.63, "BEEF-vdW": 4.63}, "one_density_is_within_0.05_eV_of_the_lowest_in_every_method": true, "energy_of_each_added_molecule_eV": {"from 3.47 to 3.97 per nm²": {"rev-vdW-DF2": -1.3, "r²SCAN+rVV10": -1.2, "optB88-vdW": -1.5, "BEEF-vdW": -1.3}, "from 3.97 to 4.63 per nm²": {"rev-vdW-DF2": -1.8, "r²SCAN+rVV10": -2.2, "optB88-vdW": -2.3, "BEEF-vdW": -1.1}}, "note": "An added molecule's energy is a small difference between two layers, which magnifies their errors several times."}, "structure_of_one_layer": {"molecules_per_nm²": 4.63, "cell_Å": [[-1.441, 7.489, 0.0], [-5.765, 0.0, 0.0], [0.0, 0.0, 36.0]], "atoms_Å": ["Ag -5.77 1.66 1.00 held", "Ag -4.32 0.83 3.35 held", "Ag -2.84 0.03 5.73", "Ag -2.82 6.67 8.05", "Ag -1.44 4.16 1.00 held", "Ag -5.77 3.33 3.35 held", "Ag -4.30 2.54 5.72", "Ag -2.86 1.70 8.08", "Ag -2.88 6.66 1.00 held", "Ag -1.44 5.82 3.35 held", "Ag -5.73 5.04 5.74", "Ag -4.31 4.18 8.06", "Ag -2.88 1.66 1.00 held", "Ag -1.44 0.83 3.35 held", "Ag 0.03 0.02 5.71", "Ag -5.70 6.70 8.07", "Ag -4.32 4.16 1.00 held", "Ag -2.88 3.33 3.35 held", "Ag -1.42 2.53 5.74", "Ag -5.78 1.70 8.02", "Ag -5.77 6.66 1.00 held", "Ag -4.32 5.82 3.35 held", "Ag -2.87 5.02 5.70", "Ag -1.41 4.18 8.05", "O -3.66 0.46 10.03", "C -4.65 0.95 10.71", "O -5.72 1.42 10.22", "C -4.51 0.96 12.20", "C -3.34 0.50 12.82", "C -3.23 0.52 14.20", "C -4.29 0.97 15.01", "C -5.47 1.42 14.37", "C -5.58 1.43 12.99", "C -4.19 0.99 16.48", "C -3.01 1.44 17.11", "C -2.91 1.47 18.50", "C -3.98 1.05 19.29", "C -5.15 0.60 18.68", "C -5.26 0.58 17.29", "H -2.52 0.13 12.20", "H -2.32 0.13 14.68", "H -6.29 1.81 14.98", "H -6.48 1.80 12.50", "H -2.18 1.81 16.50", "H -2.00 1.85 18.96", "H -3.90 1.07 20.38", "H -5.99 0.25 19.28", "H -6.17 0.20 16.82", "O -4.02 4.31 10.29", "C -2.95 4.85 10.72", "O -2.06 5.43 9.99", "C -2.70 4.82 12.19", "C -3.71 4.36 13.06", "C -3.50 4.35 14.43", "C -2.28 4.79 14.98", "C -1.27 5.22 14.10", "C -1.47 5.24 12.73", "C -2.09 4.79 16.45", "C -0.90 4.33 17.03", "C -0.74 4.30 18.41", "C -1.77 4.76 19.24", "C -2.96 5.23 18.68", "C -3.12 5.24 17.29", "H -4.65 4.00 12.63", "H -4.27 3.96 15.09", "H -0.32 5.58 14.51", "H -0.69 5.59 12.05", "H -0.11 3.94 16.39", "H 0.18 3.91 18.84", "H -1.64 4.74 20.33", "H -3.76 5.61 19.32", "H -4.04 5.64 16.86"]}, "run_times": ["rev-vdW-DF2 relaxation of a molecule in VASP, with the learned potential PET-MAD-S choosing the steps, 2 runs (25 atoms): 323 to 347 s each on 32 vCPUs (AMD EPYC).", "single points of a molecule in VASP, in rev-vdW-DF2, optB88-vdW, BEEF-vdW (25 atoms): 504 s on 32 vCPUs (AMD EPYC).", "single points of a molecule in VASP, in r²SCAN+rVV10 (25 atoms): 459 s on 32 vCPUs (AMD EPYC).", "rev-vdW-DF2 relaxation of a molecule in VASP, with the learned potential PET-MAD-S choosing the steps (2 atoms): 160 s on 8 vCPUs (AMD EPYC).", "single points of a molecule in VASP, in rev-vdW-DF2, optB88-vdW, BEEF-vdW (2 atoms): 206 s on 8 vCPUs (AMD EPYC).", "single points of a molecule in VASP, in r²SCAN+rVV10 (2 atoms): 183 s on 8 vCPUs (AMD EPYC).", "search over packings with the learned potential PET-MAD-S and D3, 2 runs (72 to 76 atoms): 320 to 429 s each on 32 vCPUs (AMD EPYC, Intel Xeon).", "rev-vdW-DF2 relaxation in VASP, with the learned potential PET-MAD-S choosing the steps, 6 runs (72 to 76 atoms): 623 to 3,537 s each on 32 vCPUs (AMD EPYC, Intel Xeon).", "rev-vdW-DF2 relaxation in VASP, with the learned potential PET-MAD-S choosing the steps, 11 runs (16 to 40 atoms): 461 to 2,634 s each on 16 vCPUs (AMD EPYC, Intel Xeon).", "single points in VASP, in rev-vdW-DF2, optB88-vdW, BEEF-vdW, 3 runs (72 to 76 atoms): 1,470 to 1,941 s each on 32 vCPUs (AMD EPYC, Intel Xeon).", "single points in VASP, in rev-vdW-DF2, optB88-vdW, BEEF-vdW, 5 runs (16 to 40 atoms): 1,217 to 2,401 s each on 16 vCPUs (AMD EPYC, Intel Xeon).", "single points in VASP, in r²SCAN+rVV10, 6 runs (16 to 76 atoms): 1,841 to 5,010 s each on 32 vCPUs (AMD EPYC, Intel Xeon).", "single points in VASP, in rev-vdW-DF2, with spin, 2 runs (72 to 76 atoms): 764 to 872 s each on 32 vCPUs (AMD EPYC).", "search over packings with the learned potential PET-MAD-S and D3 (40 atoms): 173 s on 16 vCPUs (Intel Xeon).", "single points in VASP, in rev-vdW-DF2, with spin (40 atoms): 672 s on 16 vCPUs (AMD EPYC)."]}